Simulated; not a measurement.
{"formula": "Ti3Rh4Cu", "space_group": "R-3m", "property": "plasma frequency and Fermi velocity", "method": {"name": "r²SCAN", "program": "The DFT code and BoltzTraP2 26.3.1", "known_error": "In our tests on 28 metals, its plasma frequencies missed the measured ones by 13% in the median and were mostly too high, most of all in the magnets Fe and FeSn, at 1.7 and 2.6 times the measured."}, "notes": ["BoltzTraP2 interpolated the bands from 512 irreducible k-points. The sums over the Fermi surface are at 300 K, without spin–orbit coupling. The plasma frequency is Drude's, unscreened. All electrons are taken to have one mean free path λ, which isn't calculated. Correlations that make electrons heavier are left out."], "structure": {"cell": {"a": 4.305, "c": 21.161}, "sites": [["Ti", "3a", 0, 0, 0], ["Ti", "6c", 0, 0, 0.2422], ["Rh", "6c", 0, 0, 0.1196], ["Rh", "6c", 0, 0, 0.3712], ["Cu", "3b", 0, 0, 0.5]], "relaxed_in": "r²SCAN", "starting_structure": "a guess, made by putting other elements into another crystal's structure, and relaxing or resizing it with learned potentials"}, "values": {"plasma_frequency_eV": 3.02, "rms_fermi_velocity_1e5_m_per_s": 2.73, "resistivity_times_mean_free_path_1e-16_ohm_m2": 17.1, "lowest_plasma_frequency_eV": 2.61, "highest_plasma_frequency_eV": 3.2, "resistivity_times_mean_free_path_along_best_axis_1e-16_ohm_m2": 15.2, "resistivity_times_mean_free_path_along_worst_axis_1e-16_ohm_m2": 22.7}, "ground_state": {"method": "r²SCAN", "program": "dft", "energy_above_hull_meV_per_atom": 0, "magnetic_order": "none"}, "notes_on_the_results": {"notes": ["The plasma frequency is 3.20 eV in the ab plane and 2.61 along c, with a root mean square of 3.02. On their own k-mesh, these sums have 0.66 states per eV and atom at the Fermi level.", "The resistivity times λ is 15.2 × 10⁻¹⁶ Ω m² in the ab plane and 22.7 along c, with a harmonic mean of 17.1."]}, "run_times": {"this_property": ["r²SCAN single point with band energies (8 atoms, 500 k-points, bands at 98 k-points): 15 s on 4 vCPUs (AMD EPYC).", "r²SCAN single point with band energies, 4 runs (8 atoms, 500 k-points): from 10 s (bands at 213 k-points) to 15 s (bands at 320 k-points) on 16 vCPUs (AMD EPYC), summing to 48 s.", "BoltzTraP2, band interpolation and Boltzmann transport, 3 runs (8 atoms, 5 bands): from 4 s (98 irreducible k-points) to 5 s (213 irreducible k-points) on 4 vCPUs (Intel Xeon), summing to 13 s.", "Together these used 15 vCPU-minutes."]}}